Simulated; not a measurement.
{"formula": "EuI2·2H2O", "space_group": "C2/c", "property": "magnetic ground state among collinear orders", "method": {"name": "r²SCAN", "program": "dft", "known_error": "On compounds whose moments are Eu's in our tests, it told rightly whether a magnet has a net moment or is an antiferromagnet in 40 of 65, gave a net moment to 25 of the 51 antiferromagnets, and gave moments to all 6 that have no magnetic order. Its competing phases and elements may have used any of our builds. Put on one zero, their energies agreed within 0.13 meV per atom in nine of ten, but about one magnetic run in fifty ended in another state."}, "notes": ["The moments are spins alone, and a site's is that within a sphere whose radius is about 0.4 of its atom's shortest bond.", "The values with spin–orbit coupling rest on a further run, with no atom moved and the spins started along c. All the others leave it out.", "r²SCAN can make the volume of a compound of divalent Eu 5% too small.", "r²SCAN puts europium's filled 4f states too high, so the real gap may be much wider than r²SCAN's.", "With spin–orbit coupling a gap in r²SCAN is usually too narrow, so it needn't be nearer the real one than the gap without."], "caution": "Some of these results are doubtful; see the notes after them.", "structure": {"cell": {"a": 10.207, "b": 7.496, "c": 8.435, "beta": 96.83}, "sites": [["Eu", "4e", 0, 0.0957, 0.25], ["O", "8f", 0.0146, 0.1918, 0.9452], ["H", "8f", 0.0658, 0.2592, 0.5869], ["H", "8f", 0.0852, 0.2772, 0.9309], ["I", "8f", 0.1994, 0.4566, 0.3162]], "relaxed_in": "r²SCAN", "starting_structure": "a guess, made by putting other elements into another crystal's structure, and relaxing or resizing it with learned potentials"}, "values": {"magnetic_order": "ferromagnetic", "kind_of_order_is_decided_in_this_method": false, "net_moment_μB_per_formula_unit": 7.0, "magnetisation_T": 0.51, "site_moments_μB": {"Eu": 6.85}, "with_spin_orbit": {"sizes_of_spin_moments_μB": {"Eu": 6.82}, "net_spin_moment_μB_per_formula_unit": 6.98}, "without_it_on_the_same_k_points": {"sizes_of_spin_moments_μB": {"Eu": 6.85}, "net_spin_moment_μB_per_formula_unit": 7.0}, "list_of_orders": [{"order": "parallel spins", "energy_meV_per_magnetic_atom": 0}, {"order": "spins opposed in half of the Eu–Eu pairs at 4.45 Å, none at 6.33 Å and half at 6.64 Å", "energy_meV_per_magnetic_atom": 0.1}, {"order": "spins opposed in all of the Eu–Eu pairs at 4.45 Å, none at 6.33 Å and all at 6.64 Å", "energy_meV_per_magnetic_atom": 0.2}, {"order": "spins opposed in half of the Eu–Eu pairs at 4.45 Å, half at 6.33 Å and none at 6.64 Å", "energy_meV_per_magnetic_atom": 0.3}]}, "ground_state": {"method": "r²SCAN", "program": "dft", "energy_above_hull_meV_per_atom": 0}, "notes_on_the_results": {"notes": ["By their coarse meshes of k-points, the list's energies can be several meV off.", "The lowest orders that were compared lie within 1 meV per magnetic atom of each other, so in this method the crystal would order only below about 10 K, if at all, unless other pairs of spins couple more strongly.", "The magnetic order is undecided, since the lowest states are too close to rank with confidence. One of them has opposed spins and no net moment, and the values are for another.", "This is the lowest state found from 15 collinear starts. The list's distances and energies, per Eu, are from rougher runs with fewer k-points, on the structure relaxed from parallel spins. The gap depends on the order: in r²SCAN and on the same k-points, another state, with opposed spins and no net moment, has a gap that is 0.11 eV wider. The list leaves out further states, from +0.3 up."]}}